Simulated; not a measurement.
{"formula": "Ra3In2UO9", "space_group": "P-3m1", "property": "Bader charges", "method": {"name": "r²SCAN, with Bader's analysis of the density", "program": "our DFT code", "known_error": "In our tests on over 100 crystals, our DFT code's and VASP's mean charges of an element differed by 0.01 e in the median, and by about 0.3 e at most, in perchlorates, where our DFT code's match a calculation with all the electrons."}, "notes": ["Sites are numbered by element in the order of the structure's list, and are given only where an element's atoms differ by 0.05 e or more.", "A Bader charge is not an oxidation state: in a salt it's usually smaller, and in an alloy it also counts how the atoms share the space.", "Our own script averages the atoms' charges, and gives any maximum of the density on a bond between two like atoms of a non-metal or metalloid to those atoms.", "The values leave out spin–orbit coupling.", "The remaining notes are on the crystal's structure and ground state.", "Nearly all the compounds of Ra from which the hull is built are copies of like elements' compounds, so a missing competing phase is likelier than usual.", "Where empty 5f levels set the gap, that in r²SCAN can be far narrower than a hybrid functional's, and we haven't tested it against measurement.", "With spin–orbit coupling a gap in r²SCAN is usually too narrow, so it needn't be nearer the real one than the gap without."], "structure": {"cell": {"a": 6.079, "c": 7.478}, "sites": [["Ra", "1a", 0, 0, 0], ["Ra", "2d", "1/3", "2/3", 0.3096], ["In", "2d", "1/3", "2/3", 0.8408], ["U", "1b", 0, 0, 0.5], ["O", "3e", 0.5, 0, 0], ["O", "6i", 0.1622, 0.8378, 0.6604]], "relaxed_in": "r²SCAN", "starting_structure": "a guess, made by putting other elements into another crystal's structure, with its cell estimated from like compounds, by learned potentials and a fit to DFT's volumes"}, "values": {"mean_charges_e": {"Ra": 1.62, "In": 1.95, "U": 2.91, "O": -1.3}, "charges_of_unlike_sites_e": {"O1": -1.39, "O2": -1.25}, "mean_basin_volumes_Å3": {"Ra": 25.8, "In": 11.5, "U": 13.7, "O": 13.9}}, "ground_state": {"method": "r²SCAN", "program": "our DFT code", "energy_above_hull_meV_per_atom": 0, "magnetic_order": "none"}, "run_times": {"this_property": ["Our DFT code, r²SCAN single point with Bader charges (15 atoms, 144 k-points): 36 s on 4 vCPUs (Intel Xeon)."]}}